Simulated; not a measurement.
{"series": "Interstitials diffusing along the coincidence interface of NiAl(110) with Si-terminated 3C-SiC(111)", "what_changes": "the moving element", "about": "These values are gathered from the members' own records, and the series may have further members that aren't given here. A pair of members is compared in the methods that have both. The methods disagree on it if two put it in opposite orders, each by more than any stated margin, and it's otherwise too close to tell if one is within that margin. Signs are counted likewise. A percentage is null where the mean size is within the margin. Agreement between methods doesn't show that they're right.", "quantities": [{"quantity": "migration barrier in the easiest direction, in eV", "methods_and_checks": ["r²SCAN forms and saddles in the DFT code, from a learned potential's search, with the other methods as single points on those structures, scaled to their own lattices. They're at 0 K, with one defect in a small periodic cell. Each migration barrier counts from the lowest state in its own cell, so an interface that binds the mover can have a higher one than the crystal and still carry more. A migration barrier leaves out the cost of forming the defect. Antisites weren't sought beside a guest, while one of the host's own defects stands for any small group that was found with that atom less or more. Guests weren't tried inside the liner or cap. This sort missed its lab check, of activation energies along wires' interfaces. Differences between liners or caps were off by 0.39 eV, or 128% of their measured size. Real liners and caps are often amorphous, and ours are crystals."], "members": [{"member": "H as an interstitial", "r²SCAN": 0.67, "PBEsol": 0.68, "RPBE": 0.59}, {"member": "B as an interstitial", "r²SCAN": 2.14, "PBEsol": 2.16, "RPBE": 1.81}, {"member": "C as an interstitial", "r²SCAN": 1.89, "PBEsol": 1.84, "RPBE": 1.69}, {"member": "N as an interstitial", "r²SCAN": 2.64, "PBEsol": 2.26, "RPBE": 2.39}, {"member": "O as an interstitial", "r²SCAN": 2.53, "PBEsol": 2.12, "RPBE": 2.22}, {"member": "F as an interstitial", "r²SCAN": 1.68, "PBEsol": 1.39, "RPBE": 1.46}, {"member": "the Al interstitial", "note": "At the interface its lowest form is Al on Ni and what that has displaced, which in r²SCAN is 0.41 eV under the lowest listed one with no antisite. In the perfect crystal its lowest form is Al on Ni and what that has displaced, which in r²SCAN is 0.22 eV under the lowest listed one with no antisite. For the Al interstitial, at the interface: in this narrow cell it can travel through its periodic image, by a closed row of displaced atoms or by leaving a part of itself behind, which is no lone defect's route. Such forms, and the hops whose proposed paths do so, were set aside. For the Al interstitial, at the interface: its lowest form has an atom on another element's site, and might come apart. For the Al interstitial, at the interface: its route along [1-10] passes a form with an atom on another element's site, and such routes weren't sought systematically.", "r²SCAN": 1.42, "PBEsol": 1.38, "RPBE": 1.18}], "agreement": {"margin": 0.05, "all methods": {"on_each_member's_sign": {"agree": 7, "disagree": 0}, "on_each_pair's_order": {"agree": 19, "disagree": 0, "too_close_to_tell": 2}}, "PBEsol against r²SCAN": {"on_each_member's_sign": {"agree": 7, "disagree": 0}, "on_each_pair's_order": {"agree": 19, "disagree": 0, "too_close_to_tell": 2}, "mean_difference": -0.163, "mean_absolute_difference_as_percent_of_the_mean_size": 9.3, "mean_absolute_difference_in_changes_between_members_as_percent_of_their_mean_size": 27.0}, "RPBE against r²SCAN": {"on_each_member's_sign": {"agree": 7, "disagree": 0}, "on_each_pair's_order": {"agree": 21, "disagree": 0}, "mean_difference": -0.233, "mean_absolute_difference_as_percent_of_the_mean_size": 12.6, "mean_absolute_difference_in_changes_between_members_as_percent_of_their_mean_size": 11.6}}}, {"quantity": "segregation energy of the lowest state, in eV (negative where it's bound)", "methods_and_checks": ["r²SCAN forms and saddles in the DFT code, from a learned potential's search, with the other methods as single points on those structures, scaled to their own lattices. They're at 0 K, with one defect in a small periodic cell. Each migration barrier counts from the lowest state in its own cell, so an interface that binds the mover can have a higher one than the crystal and still carry more. A migration barrier leaves out the cost of forming the defect. Antisites weren't sought beside a guest, while one of the host's own defects stands for any small group that was found with that atom less or more. Guests weren't tried inside the liner or cap. This sort missed its lab check, of activation energies along wires' interfaces. Differences between liners or caps were off by 0.39 eV, or 128% of their measured size. Real liners and caps are often amorphous, and ours are crystals."], "members": [{"member": "H as an interstitial", "r²SCAN": -0.64, "PBEsol": -0.59, "RPBE": -0.57}, {"member": "B as an interstitial", "r²SCAN": -2.93, "PBEsol": -2.88, "RPBE": -2.5}, {"member": "C as an interstitial", "r²SCAN": -2.25, "PBEsol": -2.04, "RPBE": -1.97}, {"member": "N as an interstitial", "r²SCAN": -2.94, "PBEsol": -2.53, "RPBE": -2.67}, {"member": "O as an interstitial", "r²SCAN": -3.4, "PBEsol": -3.0, "RPBE": -2.96}, {"member": "F as an interstitial", "r²SCAN": -2.9, "PBEsol": -2.64, "RPBE": -2.57}, {"member": "the Al interstitial", "note": "At the interface its lowest form is Al on Ni and what that has displaced, which in r²SCAN is 0.41 eV under the lowest listed one with no antisite. In the perfect crystal its lowest form is Al on Ni and what that has displaced, which in r²SCAN is 0.22 eV under the lowest listed one with no antisite. For the Al interstitial, at the interface: in this narrow cell it can travel through its periodic image, by a closed row of displaced atoms or by leaving a part of itself behind, which is no lone defect's route. Such forms, and the hops whose proposed paths do so, were set aside. For the Al interstitial, at the interface: its lowest form has an atom on another element's site, and might come apart. For the Al interstitial, at the interface: its route along [1-10] passes a form with an atom on another element's site, and such routes weren't sought systematically. For the Al interstitial, in the perfect crystal: its lowest form has an atom on another element's site, and might come apart.", "r²SCAN": -3.8, "PBEsol": -3.74, "RPBE": -3.44}], "agreement": {"margin": 0.05, "all methods": {"on_each_member's_sign": {"agree": 7, "disagree": 0}, "on_each_pair's_order": {"agree": 18, "disagree": 3}}, "PBEsol against r²SCAN": {"on_each_member's_sign": {"agree": 7, "disagree": 0}, "on_each_pair's_order": {"agree": 18, "disagree": 0, "too_close_to_tell": 3}, "mean_difference": 0.206, "mean_absolute_difference_as_percent_of_the_mean_size": 7.6, "mean_absolute_difference_in_changes_between_members_as_percent_of_their_mean_size": 16.8}, "RPBE against r²SCAN": {"on_each_member's_sign": {"agree": 7, "disagree": 0}, "on_each_pair's_order": {"agree": 18, "disagree": 0, "too_close_to_tell": 3}, "mean_difference": 0.311, "mean_absolute_difference_as_percent_of_the_mean_size": 11.6, "mean_absolute_difference_in_changes_between_members_as_percent_of_their_mean_size": 12.8}}}, {"quantity": "migration barrier in the easiest direction less the perfect crystal's, in eV", "methods_and_checks": ["r²SCAN forms and saddles in the DFT code, from a learned potential's search, with the other methods as single points on those structures, scaled to their own lattices. They're at 0 K, with one defect in a small periodic cell. Each migration barrier counts from the lowest state in its own cell, so an interface that binds the mover can have a higher one than the crystal and still carry more. A migration barrier leaves out the cost of forming the defect. Antisites weren't sought beside a guest, while one of the host's own defects stands for any small group that was found with that atom less or more. Guests weren't tried inside the liner or cap. This sort missed its lab check, of activation energies along wires' interfaces. Differences between liners or caps were off by 0.39 eV, or 128% of their measured size. Real liners and caps are often amorphous, and ours are crystals."], "members": [{"member": "H as an interstitial", "r²SCAN": 0.12, "PBEsol": 0.12, "RPBE": 0.09}, {"member": "B as an interstitial", "r²SCAN": 1.89, "PBEsol": 2.0, "RPBE": 1.64}, {"member": "C as an interstitial", "r²SCAN": 1.46, "PBEsol": 1.42, "RPBE": 1.29}, {"member": "N as an interstitial", "r²SCAN": 2.1, "PBEsol": 1.75, "RPBE": 1.98}, {"member": "O as an interstitial", "r²SCAN": 2.47, "PBEsol": 1.96, "RPBE": 2.13}, {"member": "F as an interstitial", "r²SCAN": 1.34, "PBEsol": 1.15, "RPBE": 1.16}, {"member": "the Al interstitial", "note": "At the interface its lowest form is Al on Ni and what that has displaced, which in r²SCAN is 0.41 eV under the lowest listed one with no antisite. In the perfect crystal its lowest form is Al on Ni and what that has displaced, which in r²SCAN is 0.22 eV under the lowest listed one with no antisite. For the Al interstitial, at the interface: in this narrow cell it can travel through its periodic image, by a closed row of displaced atoms or by leaving a part of itself behind, which is no lone defect's route. Such forms, and the hops whose proposed paths do so, were set aside. For the Al interstitial, at the interface: its lowest form has an atom on another element's site, and might come apart. For the Al interstitial, at the interface: its route along [1-10] passes a form with an atom on another element's site, and such routes weren't sought systematically. For the Al interstitial, in the perfect crystal: its lowest form has an atom on another element's site, and might come apart.", "r²SCAN": 1.04, "PBEsol": 1.05, "RPBE": 0.89}], "agreement": {"margin": 0.05, "all methods": {"on_each_member's_sign": {"agree": 7, "disagree": 0}, "on_each_pair's_order": {"agree": 19, "disagree": 1, "too_close_to_tell": 1}}, "PBEsol against r²SCAN": {"on_each_member's_sign": {"agree": 7, "disagree": 0}, "on_each_pair's_order": {"agree": 19, "disagree": 1, "too_close_to_tell": 1}, "mean_difference": -0.139, "mean_absolute_difference_as_percent_of_the_mean_size": 11.6, "mean_absolute_difference_in_changes_between_members_as_percent_of_their_mean_size": 28.5}, "RPBE against r²SCAN": {"on_each_member's_sign": {"agree": 7, "disagree": 0}, "on_each_pair's_order": {"agree": 21, "disagree": 0}, "mean_difference": -0.177, "mean_absolute_difference_as_percent_of_the_mean_size": 11.9, "mean_absolute_difference_in_changes_between_members_as_percent_of_their_mean_size": 12.6}}}, {"quantity": "activation energy of that mover's dilute flux in the easiest direction less the perfect crystal's, in eV (with the segregation energy counted)", "methods_and_checks": ["r²SCAN forms and saddles in the DFT code, from a learned potential's search, with the other methods as single points on those structures, scaled to their own lattices. They're at 0 K, with one defect in a small periodic cell. Each migration barrier counts from the lowest state in its own cell, so an interface that binds the mover can have a higher one than the crystal and still carry more. A migration barrier leaves out the cost of forming the defect. Antisites weren't sought beside a guest, while one of the host's own defects stands for any small group that was found with that atom less or more. Guests weren't tried inside the liner or cap. This sort missed its lab check, of activation energies along wires' interfaces. Differences between liners or caps were off by 0.39 eV, or 128% of their measured size. Real liners and caps are often amorphous, and ours are crystals."], "members": [{"member": "H as an interstitial", "r²SCAN": -0.52, "PBEsol": -0.48, "RPBE": -0.48}, {"member": "B as an interstitial", "r²SCAN": -1.04, "PBEsol": -0.88, "RPBE": -0.86}, {"member": "C as an interstitial", "r²SCAN": -0.79, "PBEsol": -0.62, "RPBE": -0.68}, {"member": "N as an interstitial", "r²SCAN": -0.83, "PBEsol": -0.78, "RPBE": -0.68}, {"member": "O as an interstitial", "r²SCAN": -0.92, "PBEsol": -1.04, "RPBE": -0.84}, {"member": "F as an interstitial", "r²SCAN": -1.56, "PBEsol": -1.49, "RPBE": -1.41}, {"member": "the Al interstitial", "note": "At the interface its lowest form is Al on Ni and what that has displaced, which in r²SCAN is 0.41 eV under the lowest listed one with no antisite. In the perfect crystal its lowest form is Al on Ni and what that has displaced, which in r²SCAN is 0.22 eV under the lowest listed one with no antisite. For the Al interstitial, at the interface: in this narrow cell it can travel through its periodic image, by a closed row of displaced atoms or by leaving a part of itself behind, which is no lone defect's route. Such forms, and the hops whose proposed paths do so, were set aside. For the Al interstitial, at the interface: its lowest form has an atom on another element's site, and might come apart. For the Al interstitial, at the interface: its route along [1-10] passes a form with an atom on another element's site, and such routes weren't sought systematically. For the Al interstitial, in the perfect crystal: its lowest form has an atom on another element's site, and might come apart.", "r²SCAN": -2.75, "PBEsol": -2.69, "RPBE": -2.54}], "agreement": {"margin": 0.05, "all methods": {"on_each_member's_sign": {"agree": 7, "disagree": 0}, "on_each_pair's_order": {"agree": 19, "disagree": 1, "too_close_to_tell": 1}}, "PBEsol against r²SCAN": {"on_each_member's_sign": {"agree": 7, "disagree": 0}, "on_each_pair's_order": {"agree": 19, "disagree": 1, "too_close_to_tell": 1}, "mean_difference": 0.0614, "mean_absolute_difference_as_percent_of_the_mean_size": 8.0, "mean_absolute_difference_in_changes_between_members_as_percent_of_their_mean_size": 13.4}, "RPBE against r²SCAN": {"on_each_member's_sign": {"agree": 7, "disagree": 0}, "on_each_pair's_order": {"agree": 19, "disagree": 0, "too_close_to_tell": 2}, "mean_difference": 0.131, "mean_absolute_difference_as_percent_of_the_mean_size": 10.9, "mean_absolute_difference_in_changes_between_members_as_percent_of_their_mean_size": 8.9}}}]}